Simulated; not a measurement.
{"property": "segregation of a dopant, solute or vacancy to a planar fault", "host": "Cu", "host_structure": "fcc", "fault": "intrinsic stacking fault on (1 1 1)", "guest": "interstitial He", "series": ["Interstitials at the intrinsic stacking fault on (1 1 1) in fcc Cu"], "definition": "A segregation energy is that of the cell with the guest at a site, less that with it at the reference, 10.8 Å from the fault's middle. A negative one means that the fault binds the guest.", "method": "r²SCAN, with plane waves and PAW, in a fixed periodic cell of 132 sites, in which the faults lie 23 Å apart and the guest 8.8 Å from its images. The learned potential PET-MAD, which knows no charge, relaxed 13 starts, in the empty spheres near the fault and far from it. r²SCAN relaxed every atom from 6 starts, among them the potential's lowest forms, keeping each start's symmetry. The plane waves faded out smoothly about a cutoff of 450 eV, with Gaussian smearing of 0.2 eV, and energies are taken to zero width. It was relaxed on 4×4×1 k-points, and its energy is on 7×7×2. The DFT code's search for lower electronic states ran on each final structure, on the coarser mesh, and included magnetic ones. PBEsol and RPBE repeated the main sites as single points on r²SCAN's structures, at 360 and 360 eV. The structures were scaled by 0.997 for PBEsol and 1.027 for RPBE, which brings the pure host to that functional's own volume. There is no spin–orbit coupling, and no vibration or temperature. Neighbours are listed out to 3.08 Å, or to 1.22 times the nearest one's distance if that is more.", "known_errors": "These segregation energies haven't been checked against measurements. Wider or longer cells, or denser k-meshes, moved the energies of ten substitutional solutes in nonmagnetic elemental metals by 0.005 eV (5%) on average, and at most by 0.02. Larger cells weren't tried in compounds. A search with three times the starts and no symmetry changed one of 13 cases drawn at random, none of them an interstitial, by over 0.01 eV. That was Ni in TiN, by 0.06, which can leave its site in several directions. A metal's expansion is an estimate, corrected by the finer mesh's stress and a guessed stiffness, and can differ by 0.05 Å from its relaxed structure's.", "segregation_energy_on_the_lowest_site_found_in_the_fault's_own_layers_eV": {"r2SCAN": -0.043, "PBEsol": -0.05, "RPBE": -0.046}, "agreement": "The methods agree on the sign. They span 0.007, or 15% of their mean size.", "sites": [{"height_ang": 0.37, "segregation_energy_eV": {"r2SCAN": -0.043, "PBEsol": -0.05, "RPBE": -0.046}, "r2SCAN": {"neighbours_ang": "1 Cu at 1.779, 3 Cu at 1.893, 1 Cu at 2.751, 6 Cu at 2.894, 3 Cu at 2.977", "bader_charge_e": -0.11, "segregation_on_the_coarser_mesh_eV": -0.021}}, {"height_ang": 1.68, "segregation_energy_eV": {"r2SCAN": -0.023}, "r2SCAN": {"neighbours_ang": "1 Cu at 1.789, 3 Cu at 1.887, 1 Cu at 2.726, 6 Cu at 2.902, 3 Cu at 2.973", "bader_charge_e": -0.11, "segregation_on_the_coarser_mesh_eV": -0.022}}, {"height_ang": -2.51, "segregation_energy_eV": {"r2SCAN": -0.025}, "r2SCAN": {"neighbours_ang": "1 Cu at 1.814, 3 Cu at 1.866, 6 Cu at 2.926, 3 Cu at 2.955, 3 Cu at 3.059", "bader_charge_e": -0.11, "segregation_on_the_coarser_mesh_eV": -0.025}}, {"height_ang": -4.58, "segregation_energy_eV": {"r2SCAN": 0.006}, "r2SCAN": {"neighbours_ang": "1 Cu at 1.817, 3 Cu at 1.863, 6 Cu at 2.929, 3 Cu at 2.955, 3 Cu at 3.052", "bader_charge_e": -0.11, "segregation_on_the_coarser_mesh_eV": 0.006}}, {"height_ang": -10.33, "segregation_energy_eV": {"r2SCAN": 0.056}, "r2SCAN": {"neighbours_ang": "3 Cu at 1.991, 3 Cu at 1.996, 3 Cu at 3.080, 2 Cu at 3.083", "bader_charge_e": -0.12, "segregation_on_the_coarser_mesh_eV": 0.079}}, {"height_ang": -10.76, "role": "the reference", "stands_at_eV": 0.0, "r2SCAN": {"neighbours_ang": "1 Cu at 1.813, 3 Cu at 1.866, 6 Cu at 2.922, 3 Cu at 2.959, 3 Cu at 3.065", "bader_charge_e": -0.11}}], "relaxation_volume_at_the_reference_from_the_cell's_pressure_r2SCAN_ang3": 10.8, "clean_fault_r2SCAN": {"energy_mJ_per_m2": 50.4, "expansion_along_the_normal_ang": 0.01, "volume_for_each_site_ang3": 11.43}, "perfect_crystal_r2SCAN": {"space_group": "Fm-3m (225)", "unstrained_cell_to_which_the_indices_refer": {"a_ang": 3.576, "b_ang": 3.576, "c_ang": 3.576, "alpha": 90.0, "beta": 90.0, "gamma": 90.0}, "bulk_modulus_at_fixed_shape_and_sites_GPa": 162}, "structures_r2SCAN": {"about": "The atoms are those nearest the guest, in Å from it, with z along the fault's normal.", "cell_ang": [[7.585, -4.379, 0.0], [0.0, 8.759, 0.0], [0.0, 0.0, 22.719]], "at_a_height_of_0.37_ang": ["He 0.000 0.000 0.000", "Cu 0.000 0.000 -1.779", "Cu 1.486 0.858 0.800", "Cu 0.000 -1.715 0.800", "Cu -1.486 0.858 0.800", "Cu 0.000 0.000 2.751", "Cu 1.272 2.185 -1.408", "Cu 2.528 0.009 -1.408", "Cu -1.256 -2.194 -1.408", "Cu 1.256 -2.194 -1.408", "Cu -2.528 0.009 -1.408", "Cu -1.272 2.185 -1.408", "Cu -2.509 -1.448 0.687", "Cu 2.509 -1.448 0.687", "Cu 0.000 2.897 0.687", "Cu 1.256 2.213 2.790", "Cu 2.545 -0.019 2.790", "Cu -1.289 -2.194 2.790", "Cu 1.289 -2.194 2.790", "Cu -2.545 -0.019 2.790", "Cu -1.256 2.213 2.790", "Cu 1.316 0.760 -3.571", "Cu 0.000 -1.519 -3.571", "Cu -1.316 0.760 -3.571", "Cu 1.282 -3.705 0.671", "Cu -2.568 2.963 0.671", "Cu -2.515 -1.452 -3.475", "Cu 2.515 -1.452 -3.475", "Cu 0.000 2.905 -3.475", "Cu -3.781 -2.183 -1.406"], "at_the_reference": ["He 0.000 0.000 0.000", "Cu 0.000 0.000 1.813", "Cu -1.486 0.858 -0.735", "Cu 0.000 -1.715 -0.735", "Cu 1.486 0.858 -0.735", "Cu 1.265 2.188 1.467", "Cu 2.527 0.002 1.467", "Cu -1.262 -2.190 1.467", "Cu 1.262 -2.190 1.467", "Cu -2.527 0.002 1.467", "Cu -1.265 2.188 1.467", "Cu -2.507 -1.448 -0.610", "Cu 2.507 -1.448 -0.610", "Cu 0.000 2.895 -0.610", "Cu -1.260 -0.727 -2.697", "Cu 0.000 1.454 -2.697", "Cu 1.260 -0.727 -2.697", "Cu -1.312 -0.757 3.620", "Cu 0.000 1.515 3.620", "Cu 1.312 -0.757 3.620", "Cu -2.573 2.961 -0.603", "Cu 1.277 -3.709 -0.603", "Cu 2.576 1.487 -2.751", "Cu 0.000 -2.974 -2.751", "Cu -2.576 1.487 -2.751", "Cu 2.521 1.455 3.534", "Cu 0.000 -2.911 3.534", "Cu -2.521 1.455 3.534", "Cu -3.788 -2.187 1.469", "Cu 0.000 4.374 1.469"]}, "run_times": ["r²SCAN relaxation of the perfect crystal, in the DFT code (1 atoms): 12 s on 8 vCPUs (AMD EPYC).", "r²SCAN relaxation of a fault, with single points of it and of the perfect crystal, in the DFT code (11 atoms): 221 s on 16 vCPUs (AMD EPYC).", "a search of a guest's sites and forms on the learned potential PET-MAD (132 atoms): 44 s on 16 vCPUs (Intel Xeon).", "r²SCAN runs of the wide cell without a guest, in the DFT code, 2 runs (132 atoms): 52 to 160 s each on 16 vCPUs (AMD EPYC).", "r²SCAN relaxation and single point of a guest at one site, in the DFT code, 6 runs (133 atoms): 640 to 1,292 s each on 16 vCPUs (AMD EPYC).", "PBEsol search for the perfect crystal's volume, in the DFT code (1 atoms): 4 s on 8 vCPUs (AMD EPYC).", "PBEsol single points on r²SCAN's structures, in the DFT code, 2 runs (133 atoms): 263 to 470 s each on 16 vCPUs (AMD EPYC).", "RPBE search for the perfect crystal's volume, in the DFT code (1 atoms): 6 s on 8 vCPUs (AMD EPYC).", "RPBE single points on r²SCAN's structures, in the DFT code, 2 runs (133 atoms): 320 to 435 s each on 16 vCPUs (AMD EPYC)."]}